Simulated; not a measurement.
{"series": "Thermal ALD from Ti(N(CH3)2)2Cl2 and SiCl4 and then H2", "what_changes": "the film or its face", "about": "These values are gathered from the members' own records, and the series may have further members that aren't given here. A pair of members is compared in the methods that have both. The methods disagree on it if two put it in opposite orders, each by more than any stated margin, and it's otherwise too close to tell if one is within that margin. Signs are counted likewise. A percentage is null where the mean size is within the margin. Agreement between methods doesn't show that they're right.", "quantities": [{"quantity": "the lowest temperature at which the precursor by itself goes on depositing its metal, or a carbide, nitride, oxide or phosphide of it, in K", "methods_and_checks": ["Our own mean-field simulations of thermal ALD on one face of the film, every 25 °C from 50 to 650 °C, with rate constants from plane-wave DFT: rev-vdW-DF2's structures and vibrations, and each functional's single points. Doses are 10 Pa of the precursor for 2 s and 100 Pa of each co-reactant for 10 s. optB88-vdW is close kin to rev-vdW-DF2, and RPBE has no dispersion, which can give a molecule a false barrier to landing. The model has only the film's own surface and buries free carbon only where a quantity says so, so it can miss the decomposition that ends a real window. It assumes that by-products never return, so that an uphill cycle can run, that a dose of Si or B limits itself, and that just one layer of a compound film can react in a cycle, and mixes freely. It also assumes that H and a co-reactant's own species don't crowd the precursor's, though in DFT's layers they do. Many windows rest on that, so a note gives rev-vdW-DF2's value with shared crowding where it differs. Each cycle has its own list of steps, whose choice can change a carbon-bearing precursor's growth hundreds of times, and decide whether there is any. A full layer can jam, since a step's products need their whole size in it, which can give a false lack of growth. Growth can be very sensitive to those sizes: making one residue 7% smaller cut one cycle's a hundredfold, and giving fragments that differ only in H their own sizes, in place of one, moved some onsets by over 200 K, in several functionals alike. Growth counts as the film's where it's near its composition, the precursor doesn't go on depositing with its residues, and no one foreign solid stays favoured, with over one atom a nm² of its foreign elements on the face, through all the doses (in unlimited growth, the precursor's) of the last cycle, or of most of the last ones where they swing. One usually is after some dose, so a real film may be impure. Growth doesn't count as self-limited where a longer dose of the precursor, or of a co-reactant with Al or Zn, was found to raise the deposit steeply, to several layers. All four functionals put every checked deposition from a halide, a carbonyl or RuO4 too far uphill, by about half of its enthalpy's mean size, so a lack of growth, or etching, may be false even where they agree. This model missed our pass mark against published processes (70% of each outcome right, and temperatures within 50 K, better than guessing their median and 75% in order). So did an earlier version, whose cases guided its changes. It ran at its own doses, on flat faces, and is fitted to no case, but wasn't built blind to any. Growth counted, self-limited or not, at any temperature that the paper tried, unless one foreign solid stayed favoured. The figures are rev-vdW-DF2's. Its new cases are too few for a pass. Of 6 processes that grew the metal, it grew it in 3, but all of those are just old cases with one more dose. In 6 that grew an oxide or a nitride, it grew no metal, but nothing else either. For 7 precursors, its temperatures of decomposition were a mean 219 K from the published ones (42% of the absolute temperature; +162 K with its sign), or 120 K (23%; +40 K) if their carbon can become graphite, against 85 K for guessing their median. Many of the published ones are only upper bounds, and one is disputed. On the old cases, which are no test of the changes, it grew the metal in 19 of the 24 that did (RPBE in 4, and rev-vdW-DF2 in 2 if every adsorbate crowds every other), and wrongly in 3 of the 11 that didn't. It was off by 78 K (16%; +58 K) in 18 lowest reported temperatures of growth, against 47 K for guessing, and by 267 K (50%; +255 K) in 8 of decomposition, or 126 K (24%; +37 K) with graphite, against 86 K. Temperatures outside 50 to 650 °C count as those ends, and without graphite 9 of the 15 precursors didn't decompose below 650 °C. Most of the processes that grew the metal burn the ligands of Ru, Rh or Ir, and none confirms the model's growth from a chloride, or of a silicide or an aluminide. The model also missed our pass mark on published processes for Co, Cu, Ni, Pt, W and four nitrides, with no silicide or aluminide among them. They were listed beforehand, but the model was then changed after runs on closely related cycles, and a few weren't calculated. In rev-vdW-DF2 it grew the metal in 13 of 15 that did (7 if every adsorbate crowds every other, and 4 in RPBE), though two of those were only a Cu precursor's own decomposition. The count stayed at 13 until more of nitrogen's steps were added, which made it 14, but that came after these results had been seen, so the gain is no test. It grew the metal in just 2 of 12 more that had been set aside as poorer tests. It grew a conducting nitride in 2 of 10 that did, and only from 450 °C. Of 28 that gave an oxide, another nitride or nothing, it wrongly grew the conductor in 11 (4 with that crowding), and nothing in 14. With O₂ or O₃ as the only co-reactant, all 12 processes of Co, Cu, Ni and W really gave oxides, but it gave the metal in 7. It was off by a mean 122 K (23% of the absolute temperature; +89 K with its sign) in 11 lowest reported temperatures of growth, most of all on the nitrides, against 79 K for guessing their median. In 11 temperatures of decomposition, many only bounds and none on Cu or Ni, it was off by 264 K (51%; +264 K), or 135 K (26%; +84 K) with graphite, against 66 K. Those figures count as 650 °C the 2 that didn't grow below that, and the 7 that didn't decompose (1 with graphite)."], "members": [{"member": "C49-TiSi₂(021)", "note": "No temperature can be given in RPBE. With shared crowding, 798 K. Any metal from the precursor by itself grows at this compound face's rates, though it would soon cover the face, so such growth may be false. The precursor's carbon has no sink in the model's main runs, so any that stays shuts the face, and limits the growth by assumption. A lack of deposition by the precursor alone, or a window's upper end, is therefore no sign that it's stable. In the other limit, if its carbon can also become graphite with no barrier, which may be too easy, the precursor alone first goes on depositing at 175 °C in rev-vdW-DF2. Only bare C atoms and chains become graphite, so any other fragments can jam the face, and delay that by over 100 K.", "rev-vdW-DF2": 548.0, "r²SCAN+rVV10": 598.0, "optB88-vdW": 548.0}, {"member": "C54-TiSi₂(111)", "note": "No temperature can be given in RPBE. Any metal from the precursor by itself grows at this compound face's rates, though it would soon cover the face, so such growth may be false. The precursor's carbon has no sink in the model's main runs, so any that stays shuts the face, and limits the growth by assumption. A lack of deposition by the precursor alone, or a window's upper end, is therefore no sign that it's stable. In the other limit, if its carbon can also become graphite with no barrier, which may be too easy, the precursor alone first goes on depositing at 225 °C in rev-vdW-DF2. Only bare C atoms and chains become graphite, so any other fragments can jam the face, and delay that by over 100 K. Near or below the simulated amounts of N*, DFT's layers rebuild the face or react, so their saturation is unsure, and a real face may go on reacting.", "rev-vdW-DF2": 523.0, "r²SCAN+rVV10": 573.0, "optB88-vdW": 548.0}, {"member": "C54-TiSi₂(131)", "note": "No temperature can be given in RPBE. With shared crowding, 823 K. Any metal from the precursor by itself grows at this compound face's rates, though it would soon cover the face, so such growth may be false. The precursor's carbon has no sink in the model's main runs, so any that stays shuts the face, and limits the growth by assumption. A lack of deposition by the precursor alone, or a window's upper end, is therefore no sign that it's stable. In the other limit, if its carbon can also become graphite with no barrier, which may be too easy, the precursor alone first goes on depositing at 500 °C in rev-vdW-DF2. Only bare C atoms and chains become graphite, so any other fragments can jam the face, and delay that by over 100 K. Near or below the simulated amounts of N*, DFT's layers rebuild the face or react, so their saturation is unsure, and a real face may go on reacting.", "rev-vdW-DF2": 773.0, "r²SCAN+rVV10": 848.0, "optB88-vdW": 823.0}, {"member": "Ti₅Si₃(0001)", "note": "With shared crowding, 598 K. Any metal from the precursor by itself grows at this compound face's rates, though it would soon cover the face, so such growth may be false. The precursor's carbon has no sink in the model's main runs, so any that stays shuts the face, and limits the growth by assumption. A lack of deposition by the precursor alone, or a window's upper end, is therefore no sign that it's stable. In the other limit, if its carbon can also become graphite with no barrier, which may be too easy, the precursor alone first goes on depositing at 300 °C in rev-vdW-DF2. Only bare C atoms and chains become graphite, so any other fragments can jam the face, and delay that by over 100 K.", "rev-vdW-DF2": 573.0, "r²SCAN+rVV10": 623.0, "optB88-vdW": 598.0, "RPBE": 673.0}], "agreement": {"margin": 25.0, "all methods but RPBE": {"on_each_member's_sign": {"agree": 4, "disagree": 0}, "on_each_pair's_order": {"agree": 4, "disagree": 0, "too_close_to_tell": 2}}, "all methods": {"on_each_member's_sign": {"agree": 4, "disagree": 0}, "on_each_pair's_order": {"agree": 4, "disagree": 0, "too_close_to_tell": 2}}, "r²SCAN+rVV10 against rev-vdW-DF2": {"on_each_member's_sign": {"agree": 4, "disagree": 0}, "on_each_pair's_order": {"agree": 4, "disagree": 0, "too_close_to_tell": 2}, "mean_difference": 56.2, "mean_absolute_difference_as_percent_of_the_mean_size": 9.3, "mean_absolute_difference_in_changes_between_members_as_percent_of_their_mean_size": 9.7}, "optB88-vdW against rev-vdW-DF2": {"on_each_member's_sign": {"agree": 4, "disagree": 0}, "on_each_pair's_order": {"agree": 4, "disagree": 0, "too_close_to_tell": 2}, "mean_difference": 25.0, "mean_absolute_difference_as_percent_of_the_mean_size": 4.1, "mean_absolute_difference_in_changes_between_members_as_percent_of_their_mean_size": 19.4}}}, {"quantity": "the lowest temperature at which one dose of the precursor by itself leaves a C atom a nm² in broken ligands, in K", "methods_and_checks": ["Our own mean-field simulations of thermal ALD on one face of the film, every 25 °C from 50 to 650 °C, with rate constants from plane-wave DFT: rev-vdW-DF2's structures and vibrations, and each functional's single points. Doses are 10 Pa of the precursor for 2 s and 100 Pa of each co-reactant for 10 s. optB88-vdW is close kin to rev-vdW-DF2, and RPBE has no dispersion, which can give a molecule a false barrier to landing. The model has only the film's own surface and buries free carbon only where a quantity says so, so it can miss the decomposition that ends a real window. It assumes that by-products never return, so that an uphill cycle can run, that a dose of Si or B limits itself, and that just one layer of a compound film can react in a cycle, and mixes freely. It also assumes that H and a co-reactant's own species don't crowd the precursor's, though in DFT's layers they do. Many windows rest on that, so a note gives rev-vdW-DF2's value with shared crowding where it differs. Each cycle has its own list of steps, whose choice can change a carbon-bearing precursor's growth hundreds of times, and decide whether there is any. A full layer can jam, since a step's products need their whole size in it, which can give a false lack of growth. Growth can be very sensitive to those sizes: making one residue 7% smaller cut one cycle's a hundredfold, and giving fragments that differ only in H their own sizes, in place of one, moved some onsets by over 200 K, in several functionals alike. Growth counts as the film's where it's near its composition, the precursor doesn't go on depositing with its residues, and no one foreign solid stays favoured, with over one atom a nm² of its foreign elements on the face, through all the doses (in unlimited growth, the precursor's) of the last cycle, or of most of the last ones where they swing. One usually is after some dose, so a real film may be impure. Growth doesn't count as self-limited where a longer dose of the precursor, or of a co-reactant with Al or Zn, was found to raise the deposit steeply, to several layers. All four functionals put every checked deposition from a halide, a carbonyl or RuO4 too far uphill, by about half of its enthalpy's mean size, so a lack of growth, or etching, may be false even where they agree. This model missed our pass mark against published processes (70% of each outcome right, and temperatures within 50 K, better than guessing their median and 75% in order). So did an earlier version, whose cases guided its changes. It ran at its own doses, on flat faces, and is fitted to no case, but wasn't built blind to any. Growth counted, self-limited or not, at any temperature that the paper tried, unless one foreign solid stayed favoured. The figures are rev-vdW-DF2's. Its new cases are too few for a pass. Of 6 processes that grew the metal, it grew it in 3, but all of those are just old cases with one more dose. In 6 that grew an oxide or a nitride, it grew no metal, but nothing else either. For 7 precursors, its temperatures of decomposition were a mean 219 K from the published ones (42% of the absolute temperature; +162 K with its sign), or 120 K (23%; +40 K) if their carbon can become graphite, against 85 K for guessing their median. Many of the published ones are only upper bounds, and one is disputed. On the old cases, which are no test of the changes, it grew the metal in 19 of the 24 that did (RPBE in 4, and rev-vdW-DF2 in 2 if every adsorbate crowds every other), and wrongly in 3 of the 11 that didn't. It was off by 78 K (16%; +58 K) in 18 lowest reported temperatures of growth, against 47 K for guessing, and by 267 K (50%; +255 K) in 8 of decomposition, or 126 K (24%; +37 K) with graphite, against 86 K. Temperatures outside 50 to 650 °C count as those ends, and without graphite 9 of the 15 precursors didn't decompose below 650 °C. Most of the processes that grew the metal burn the ligands of Ru, Rh or Ir, and none confirms the model's growth from a chloride, or of a silicide or an aluminide. The model also missed our pass mark on published processes for Co, Cu, Ni, Pt, W and four nitrides, with no silicide or aluminide among them. They were listed beforehand, but the model was then changed after runs on closely related cycles, and a few weren't calculated. In rev-vdW-DF2 it grew the metal in 13 of 15 that did (7 if every adsorbate crowds every other, and 4 in RPBE), though two of those were only a Cu precursor's own decomposition. The count stayed at 13 until more of nitrogen's steps were added, which made it 14, but that came after these results had been seen, so the gain is no test. It grew the metal in just 2 of 12 more that had been set aside as poorer tests. It grew a conducting nitride in 2 of 10 that did, and only from 450 °C. Of 28 that gave an oxide, another nitride or nothing, it wrongly grew the conductor in 11 (4 with that crowding), and nothing in 14. With O₂ or O₃ as the only co-reactant, all 12 processes of Co, Cu, Ni and W really gave oxides, but it gave the metal in 7. It was off by a mean 122 K (23% of the absolute temperature; +89 K with its sign) in 11 lowest reported temperatures of growth, most of all on the nitrides, against 79 K for guessing their median. In 11 temperatures of decomposition, many only bounds and none on Cu or Ni, it was off by 264 K (51%; +264 K), or 135 K (26%; +84 K) with graphite, against 66 K. Those figures count as 650 °C the 2 that didn't grow below that, and the 7 that didn't decompose (1 with graphite)."], "members": [{"member": "C49-TiSi₂(021)", "note": "None up to 923 K in RPBE. Perhaps lower in rev-vdW-DF2, r²SCAN+rVV10 and optB88-vdW. Any metal from the precursor by itself grows at this compound face's rates, though it would soon cover the face, so such growth may be false. The precursor's carbon has no sink in the model's main runs, so any that stays shuts the face, and limits the growth by assumption. A lack of deposition by the precursor alone, or a window's upper end, is therefore no sign that it's stable. In the other limit, if its carbon can also become graphite with no barrier, which may be too easy, the precursor alone first goes on depositing at 175 °C in rev-vdW-DF2. Only bare C atoms and chains become graphite, so any other fragments can jam the face, and delay that by over 100 K.", "rev-vdW-DF2": 323.0, "r²SCAN+rVV10": 323.0, "optB88-vdW": 323.0}, {"member": "C54-TiSi₂(111)", "note": "None up to 923 K in RPBE. With shared crowding, 398 K. Any metal from the precursor by itself grows at this compound face's rates, though it would soon cover the face, so such growth may be false. The precursor's carbon has no sink in the model's main runs, so any that stays shuts the face, and limits the growth by assumption. A lack of deposition by the precursor alone, or a window's upper end, is therefore no sign that it's stable. In the other limit, if its carbon can also become graphite with no barrier, which may be too easy, the precursor alone first goes on depositing at 225 °C in rev-vdW-DF2. Only bare C atoms and chains become graphite, so any other fragments can jam the face, and delay that by over 100 K. Near or below the simulated amounts of N*, DFT's layers rebuild the face or react, so their saturation is unsure, and a real face may go on reacting.", "rev-vdW-DF2": 373.0, "r²SCAN+rVV10": 423.0, "optB88-vdW": 423.0}, {"member": "C54-TiSi₂(131)", "note": "Perhaps lower in rev-vdW-DF2, r²SCAN+rVV10, optB88-vdW and RPBE. Any metal from the precursor by itself grows at this compound face's rates, though it would soon cover the face, so such growth may be false. The precursor's carbon has no sink in the model's main runs, so any that stays shuts the face, and limits the growth by assumption. A lack of deposition by the precursor alone, or a window's upper end, is therefore no sign that it's stable. In the other limit, if its carbon can also become graphite with no barrier, which may be too easy, the precursor alone first goes on depositing at 500 °C in rev-vdW-DF2. Only bare C atoms and chains become graphite, so any other fragments can jam the face, and delay that by over 100 K. Near or below the simulated amounts of N*, DFT's layers rebuild the face or react, so their saturation is unsure, and a real face may go on reacting.", "rev-vdW-DF2": 323.0, "r²SCAN+rVV10": 323.0, "optB88-vdW": 323.0, "RPBE": 323.0}, {"member": "Ti₅Si₃(0001)", "note": "Perhaps lower in rev-vdW-DF2, r²SCAN+rVV10, optB88-vdW and RPBE. Any metal from the precursor by itself grows at this compound face's rates, though it would soon cover the face, so such growth may be false. The precursor's carbon has no sink in the model's main runs, so any that stays shuts the face, and limits the growth by assumption. A lack of deposition by the precursor alone, or a window's upper end, is therefore no sign that it's stable. In the other limit, if its carbon can also become graphite with no barrier, which may be too easy, the precursor alone first goes on depositing at 300 °C in rev-vdW-DF2. Only bare C atoms and chains become graphite, so any other fragments can jam the face, and delay that by over 100 K.", "rev-vdW-DF2": 323.0, "r²SCAN+rVV10": 323.0, "optB88-vdW": 323.0, "RPBE": 323.0}], "agreement": {"margin": 25.0, "all methods but RPBE": {"on_each_member's_sign": {"agree": 4, "disagree": 0}, "on_each_pair's_order": {"agree": 3, "disagree": 0, "too_close_to_tell": 3}}, "all methods": {"on_each_member's_sign": {"agree": 4, "disagree": 0}, "on_each_pair's_order": {"agree": 3, "disagree": 0, "too_close_to_tell": 3}}, "r²SCAN+rVV10 against rev-vdW-DF2": {"on_each_member's_sign": {"agree": 4, "disagree": 0}, "on_each_pair's_order": {"agree": 3, "disagree": 0, "too_close_to_tell": 3}, "mean_difference": 12.5, "mean_absolute_difference_as_percent_of_the_mean_size": 3.7, "mean_absolute_difference_in_changes_between_members_as_percent_of_their_mean_size": null}, "optB88-vdW against rev-vdW-DF2": {"on_each_member's_sign": {"agree": 4, "disagree": 0}, "on_each_pair's_order": {"agree": 3, "disagree": 0, "too_close_to_tell": 3}, "mean_difference": 12.5, "mean_absolute_difference_as_percent_of_the_mean_size": 3.7, "mean_absolute_difference_in_changes_between_members_as_percent_of_their_mean_size": null}, "RPBE against rev-vdW-DF2": {"on_each_member's_sign": {"agree": 2, "disagree": 0}, "on_each_pair's_order": {"agree": 0, "disagree": 0, "too_close_to_tell": 1}, "mean_difference": 0.0, "mean_absolute_difference_as_percent_of_the_mean_size": 0.0, "mean_absolute_difference_in_changes_between_members_as_percent_of_their_mean_size": null}}}, {"quantity": "the lowest temperature at which the precursor by itself goes on depositing if its carbon can also become graphite with no barrier, in K", "methods_and_checks": ["Our own mean-field simulations of thermal ALD on one face of the film, every 25 °C from 50 to 650 °C, with rate constants from plane-wave DFT: rev-vdW-DF2's structures and vibrations, and each functional's single points. Doses are 10 Pa of the precursor for 2 s and 100 Pa of each co-reactant for 10 s. optB88-vdW is close kin to rev-vdW-DF2, and RPBE has no dispersion, which can give a molecule a false barrier to landing. The model has only the film's own surface and buries free carbon only where a quantity says so, so it can miss the decomposition that ends a real window. It assumes that by-products never return, so that an uphill cycle can run, that a dose of Si or B limits itself, and that just one layer of a compound film can react in a cycle, and mixes freely. It also assumes that H and a co-reactant's own species don't crowd the precursor's, though in DFT's layers they do. Many windows rest on that, so a note gives rev-vdW-DF2's value with shared crowding where it differs. Each cycle has its own list of steps, whose choice can change a carbon-bearing precursor's growth hundreds of times, and decide whether there is any. A full layer can jam, since a step's products need their whole size in it, which can give a false lack of growth. Growth can be very sensitive to those sizes: making one residue 7% smaller cut one cycle's a hundredfold, and giving fragments that differ only in H their own sizes, in place of one, moved some onsets by over 200 K, in several functionals alike. Growth counts as the film's where it's near its composition, the precursor doesn't go on depositing with its residues, and no one foreign solid stays favoured, with over one atom a nm² of its foreign elements on the face, through all the doses (in unlimited growth, the precursor's) of the last cycle, or of most of the last ones where they swing. One usually is after some dose, so a real film may be impure. Growth doesn't count as self-limited where a longer dose of the precursor, or of a co-reactant with Al or Zn, was found to raise the deposit steeply, to several layers. All four functionals put every checked deposition from a halide, a carbonyl or RuO4 too far uphill, by about half of its enthalpy's mean size, so a lack of growth, or etching, may be false even where they agree. This model missed our pass mark against published processes (70% of each outcome right, and temperatures within 50 K, better than guessing their median and 75% in order). So did an earlier version, whose cases guided its changes. It ran at its own doses, on flat faces, and is fitted to no case, but wasn't built blind to any. Growth counted, self-limited or not, at any temperature that the paper tried, unless one foreign solid stayed favoured. The figures are rev-vdW-DF2's. Its new cases are too few for a pass. Of 6 processes that grew the metal, it grew it in 3, but all of those are just old cases with one more dose. In 6 that grew an oxide or a nitride, it grew no metal, but nothing else either. For 7 precursors, its temperatures of decomposition were a mean 219 K from the published ones (42% of the absolute temperature; +162 K with its sign), or 120 K (23%; +40 K) if their carbon can become graphite, against 85 K for guessing their median. Many of the published ones are only upper bounds, and one is disputed. On the old cases, which are no test of the changes, it grew the metal in 19 of the 24 that did (RPBE in 4, and rev-vdW-DF2 in 2 if every adsorbate crowds every other), and wrongly in 3 of the 11 that didn't. It was off by 78 K (16%; +58 K) in 18 lowest reported temperatures of growth, against 47 K for guessing, and by 267 K (50%; +255 K) in 8 of decomposition, or 126 K (24%; +37 K) with graphite, against 86 K. Temperatures outside 50 to 650 °C count as those ends, and without graphite 9 of the 15 precursors didn't decompose below 650 °C. Most of the processes that grew the metal burn the ligands of Ru, Rh or Ir, and none confirms the model's growth from a chloride, or of a silicide or an aluminide. The model also missed our pass mark on published processes for Co, Cu, Ni, Pt, W and four nitrides, with no silicide or aluminide among them. They were listed beforehand, but the model was then changed after runs on closely related cycles, and a few weren't calculated. In rev-vdW-DF2 it grew the metal in 13 of 15 that did (7 if every adsorbate crowds every other, and 4 in RPBE), though two of those were only a Cu precursor's own decomposition. The count stayed at 13 until more of nitrogen's steps were added, which made it 14, but that came after these results had been seen, so the gain is no test. It grew the metal in just 2 of 12 more that had been set aside as poorer tests. It grew a conducting nitride in 2 of 10 that did, and only from 450 °C. Of 28 that gave an oxide, another nitride or nothing, it wrongly grew the conductor in 11 (4 with that crowding), and nothing in 14. With O₂ or O₃ as the only co-reactant, all 12 processes of Co, Cu, Ni and W really gave oxides, but it gave the metal in 7. It was off by a mean 122 K (23% of the absolute temperature; +89 K with its sign) in 11 lowest reported temperatures of growth, most of all on the nitrides, against 79 K for guessing their median. In 11 temperatures of decomposition, many only bounds and none on Cu or Ni, it was off by 264 K (51%; +264 K), or 135 K (26%; +84 K) with graphite, against 66 K. Those figures count as 650 °C the 2 that didn't grow below that, and the 7 that didn't decompose (1 with graphite)."], "members": [{"member": "C49-TiSi₂(021)", "note": "No temperature can be given in RPBE. With shared crowding, 798 K. Any metal from the precursor by itself grows at this compound face's rates, though it would soon cover the face, so such growth may be false. The precursor's carbon has no sink in the model's main runs, so any that stays shuts the face, and limits the growth by assumption. A lack of deposition by the precursor alone, or a window's upper end, is therefore no sign that it's stable. In the other limit, if its carbon can also become graphite with no barrier, which may be too easy, the precursor alone first goes on depositing at 175 °C in rev-vdW-DF2. Only bare C atoms and chains become graphite, so any other fragments can jam the face, and delay that by over 100 K.", "rev-vdW-DF2": 448.0, "r²SCAN+rVV10": 548.0, "optB88-vdW": 523.0}, {"member": "C54-TiSi₂(111)", "note": "No temperature can be given in RPBE. Any metal from the precursor by itself grows at this compound face's rates, though it would soon cover the face, so such growth may be false. The precursor's carbon has no sink in the model's main runs, so any that stays shuts the face, and limits the growth by assumption. A lack of deposition by the precursor alone, or a window's upper end, is therefore no sign that it's stable. In the other limit, if its carbon can also become graphite with no barrier, which may be too easy, the precursor alone first goes on depositing at 225 °C in rev-vdW-DF2. Only bare C atoms and chains become graphite, so any other fragments can jam the face, and delay that by over 100 K. Near or below the simulated amounts of N*, DFT's layers rebuild the face or react, so their saturation is unsure, and a real face may go on reacting.", "rev-vdW-DF2": 498.0, "r²SCAN+rVV10": 523.0, "optB88-vdW": 498.0}, {"member": "C54-TiSi₂(131)", "note": "No temperature can be given in RPBE. With shared crowding, 823 K. Any metal from the precursor by itself grows at this compound face's rates, though it would soon cover the face, so such growth may be false. The precursor's carbon has no sink in the model's main runs, so any that stays shuts the face, and limits the growth by assumption. A lack of deposition by the precursor alone, or a window's upper end, is therefore no sign that it's stable. In the other limit, if its carbon can also become graphite with no barrier, which may be too easy, the precursor alone first goes on depositing at 500 °C in rev-vdW-DF2. Only bare C atoms and chains become graphite, so any other fragments can jam the face, and delay that by over 100 K. Near or below the simulated amounts of N*, DFT's layers rebuild the face or react, so their saturation is unsure, and a real face may go on reacting.", "rev-vdW-DF2": 773.0, "r²SCAN+rVV10": 773.0, "optB88-vdW": 823.0}, {"member": "Ti₅Si₃(0001)", "note": "With shared crowding, 598 K. Any metal from the precursor by itself grows at this compound face's rates, though it would soon cover the face, so such growth may be false. The precursor's carbon has no sink in the model's main runs, so any that stays shuts the face, and limits the growth by assumption. A lack of deposition by the precursor alone, or a window's upper end, is therefore no sign that it's stable. In the other limit, if its carbon can also become graphite with no barrier, which may be too easy, the precursor alone first goes on depositing at 300 °C in rev-vdW-DF2. Only bare C atoms and chains become graphite, so any other fragments can jam the face, and delay that by over 100 K.", "rev-vdW-DF2": 573.0, "r²SCAN+rVV10": 623.0, "optB88-vdW": 598.0, "RPBE": 673.0}], "agreement": {"margin": 25.0, "all methods but RPBE": {"on_each_member's_sign": {"agree": 4, "disagree": 0}, "on_each_pair's_order": {"agree": 5, "disagree": 0, "too_close_to_tell": 1}}, "all methods": {"on_each_member's_sign": {"agree": 4, "disagree": 0}, "on_each_pair's_order": {"agree": 5, "disagree": 0, "too_close_to_tell": 1}}, "r²SCAN+rVV10 against rev-vdW-DF2": {"on_each_member's_sign": {"agree": 4, "disagree": 0}, "on_each_pair's_order": {"agree": 5, "disagree": 0, "too_close_to_tell": 1}, "mean_difference": 43.8, "mean_absolute_difference_as_percent_of_the_mean_size": 7.6, "mean_absolute_difference_in_changes_between_members_as_percent_of_their_mean_size": 31.0}, "optB88-vdW against rev-vdW-DF2": {"on_each_member's_sign": {"agree": 4, "disagree": 0}, "on_each_pair's_order": {"agree": 5, "disagree": 0, "too_close_to_tell": 1}, "mean_difference": 37.5, "mean_absolute_difference_as_percent_of_the_mean_size": 6.5, "mean_absolute_difference_in_changes_between_members_as_percent_of_their_mean_size": 23.8}}}, {"quantity": "the width of the film's window of self-limited growth up to 400 °C, in K (25 for each temperature in it)", "methods_and_checks": ["Our own mean-field simulations of thermal ALD on one face of the film, every 25 °C from 50 to 650 °C, with rate constants from plane-wave DFT: rev-vdW-DF2's structures and vibrations, and each functional's single points. Doses are 10 Pa of the precursor for 2 s and 100 Pa of each co-reactant for 10 s. optB88-vdW is close kin to rev-vdW-DF2, and RPBE has no dispersion, which can give a molecule a false barrier to landing. The model has only the film's own surface and buries free carbon only where a quantity says so, so it can miss the decomposition that ends a real window. It assumes that by-products never return, so that an uphill cycle can run, that a dose of Si or B limits itself, and that just one layer of a compound film can react in a cycle, and mixes freely. It also assumes that H and a co-reactant's own species don't crowd the precursor's, though in DFT's layers they do. Many windows rest on that, so a note gives rev-vdW-DF2's value with shared crowding where it differs. Each cycle has its own list of steps, whose choice can change a carbon-bearing precursor's growth hundreds of times, and decide whether there is any. A full layer can jam, since a step's products need their whole size in it, which can give a false lack of growth. Growth can be very sensitive to those sizes: making one residue 7% smaller cut one cycle's a hundredfold, and giving fragments that differ only in H their own sizes, in place of one, moved some onsets by over 200 K, in several functionals alike. Growth counts as the film's where it's near its composition, the precursor doesn't go on depositing with its residues, and no one foreign solid stays favoured, with over one atom a nm² of its foreign elements on the face, through all the doses (in unlimited growth, the precursor's) of the last cycle, or of most of the last ones where they swing. One usually is after some dose, so a real film may be impure. Growth doesn't count as self-limited where a longer dose of the precursor, or of a co-reactant with Al or Zn, was found to raise the deposit steeply, to several layers. All four functionals put every checked deposition from a halide, a carbonyl or RuO4 too far uphill, by about half of its enthalpy's mean size, so a lack of growth, or etching, may be false even where they agree. This model missed our pass mark against published processes (70% of each outcome right, and temperatures within 50 K, better than guessing their median and 75% in order). So did an earlier version, whose cases guided its changes. It ran at its own doses, on flat faces, and is fitted to no case, but wasn't built blind to any. Growth counted, self-limited or not, at any temperature that the paper tried, unless one foreign solid stayed favoured. The figures are rev-vdW-DF2's. Its new cases are too few for a pass. Of 6 processes that grew the metal, it grew it in 3, but all of those are just old cases with one more dose. In 6 that grew an oxide or a nitride, it grew no metal, but nothing else either. For 7 precursors, its temperatures of decomposition were a mean 219 K from the published ones (42% of the absolute temperature; +162 K with its sign), or 120 K (23%; +40 K) if their carbon can become graphite, against 85 K for guessing their median. Many of the published ones are only upper bounds, and one is disputed. On the old cases, which are no test of the changes, it grew the metal in 19 of the 24 that did (RPBE in 4, and rev-vdW-DF2 in 2 if every adsorbate crowds every other), and wrongly in 3 of the 11 that didn't. It was off by 78 K (16%; +58 K) in 18 lowest reported temperatures of growth, against 47 K for guessing, and by 267 K (50%; +255 K) in 8 of decomposition, or 126 K (24%; +37 K) with graphite, against 86 K. Temperatures outside 50 to 650 °C count as those ends, and without graphite 9 of the 15 precursors didn't decompose below 650 °C. Most of the processes that grew the metal burn the ligands of Ru, Rh or Ir, and none confirms the model's growth from a chloride, or of a silicide or an aluminide. The model also missed our pass mark on published processes for Co, Cu, Ni, Pt, W and four nitrides, with no silicide or aluminide among them. They were listed beforehand, but the model was then changed after runs on closely related cycles, and a few weren't calculated. In rev-vdW-DF2 it grew the metal in 13 of 15 that did (7 if every adsorbate crowds every other, and 4 in RPBE), though two of those were only a Cu precursor's own decomposition. The count stayed at 13 until more of nitrogen's steps were added, which made it 14, but that came after these results had been seen, so the gain is no test. It grew the metal in just 2 of 12 more that had been set aside as poorer tests. It grew a conducting nitride in 2 of 10 that did, and only from 450 °C. Of 28 that gave an oxide, another nitride or nothing, it wrongly grew the conductor in 11 (4 with that crowding), and nothing in 14. With O₂ or O₃ as the only co-reactant, all 12 processes of Co, Cu, Ni and W really gave oxides, but it gave the metal in 7. It was off by a mean 122 K (23% of the absolute temperature; +89 K with its sign) in 11 lowest reported temperatures of growth, most of all on the nitrides, against 79 K for guessing their median. In 11 temperatures of decomposition, many only bounds and none on Cu or Ni, it was off by 264 K (51%; +264 K), or 135 K (26%; +84 K) with graphite, against 66 K. Those figures count as 650 °C the 2 that didn't grow below that, and the 7 that didn't decompose (1 with graphite)."], "members": [{"member": "C49-TiSi₂(021)", "note": "Any metal from the precursor by itself grows at this compound face's rates, though it would soon cover the face, so such growth may be false. The precursor's carbon has no sink in the model's main runs, so any that stays shuts the face, and limits the growth by assumption. A lack of deposition by the precursor alone, or a window's upper end, is therefore no sign that it's stable. In the other limit, if its carbon can also become graphite with no barrier, which may be too easy, the precursor alone first goes on depositing at 175 °C in rev-vdW-DF2. Only bare C atoms and chains become graphite, so any other fragments can jam the face, and delay that by over 100 K.", "rev-vdW-DF2": 0.0, "r²SCAN+rVV10": 0.0, "optB88-vdW": 0.0, "RPBE": 0.0}, {"member": "C54-TiSi₂(111)", "note": "Any metal from the precursor by itself grows at this compound face's rates, though it would soon cover the face, so such growth may be false. The precursor's carbon has no sink in the model's main runs, so any that stays shuts the face, and limits the growth by assumption. A lack of deposition by the precursor alone, or a window's upper end, is therefore no sign that it's stable. In the other limit, if its carbon can also become graphite with no barrier, which may be too easy, the precursor alone first goes on depositing at 225 °C in rev-vdW-DF2. Only bare C atoms and chains become graphite, so any other fragments can jam the face, and delay that by over 100 K. Near or below the simulated amounts of N* and Si*, DFT's layers rebuild the face or react, so their saturation is unsure, and a real face may go on reacting.", "rev-vdW-DF2": 0.0, "r²SCAN+rVV10": 0.0, "optB88-vdW": 0.0, "RPBE": 0.0}, {"member": "C54-TiSi₂(131)", "note": "Any metal from the precursor by itself grows at this compound face's rates, though it would soon cover the face, so such growth may be false. The precursor's carbon has no sink in the model's main runs, so any that stays shuts the face, and limits the growth by assumption. A lack of deposition by the precursor alone, or a window's upper end, is therefore no sign that it's stable. In the other limit, if its carbon can also become graphite with no barrier, which may be too easy, the precursor alone first goes on depositing at 500 °C in rev-vdW-DF2. Only bare C atoms and chains become graphite, so any other fragments can jam the face, and delay that by over 100 K. Near or below the simulated amounts of N*, DFT's layers rebuild the face or react, so their saturation is unsure, and a real face may go on reacting.", "rev-vdW-DF2": 0.0, "r²SCAN+rVV10": 0.0, "optB88-vdW": 0.0, "RPBE": 0.0}, {"member": "Ti₅Si₃(0001)", "note": "Any metal from the precursor by itself grows at this compound face's rates, though it would soon cover the face, so such growth may be false. The precursor's carbon has no sink in the model's main runs, so any that stays shuts the face, and limits the growth by assumption. A lack of deposition by the precursor alone, or a window's upper end, is therefore no sign that it's stable. In the other limit, if its carbon can also become graphite with no barrier, which may be too easy, the precursor alone first goes on depositing at 300 °C in rev-vdW-DF2. Only bare C atoms and chains become graphite, so any other fragments can jam the face, and delay that by over 100 K. In rev-vdW-DF2 at 375 to 400 °C a dose converts or removes nearly all of the main solid in the one layer within reach, so with a deeper reach it might go on.", "rev-vdW-DF2": 0.0, "r²SCAN+rVV10": 0.0, "optB88-vdW": 0.0, "RPBE": 0.0}], "agreement": {"margin": 25.0, "all methods but RPBE": {"on_each_member's_sign": {"agree": 0, "disagree": 0, "too_close_to_tell": 4}, "on_each_pair's_order": {"agree": 0, "disagree": 0, "too_close_to_tell": 6}}, "all methods": {"on_each_member's_sign": {"agree": 0, "disagree": 0, "too_close_to_tell": 4}, "on_each_pair's_order": {"agree": 0, "disagree": 0, "too_close_to_tell": 6}}, "r²SCAN+rVV10 against rev-vdW-DF2": {"on_each_member's_sign": {"agree": 0, "disagree": 0, "too_close_to_tell": 4}, "on_each_pair's_order": {"agree": 0, "disagree": 0, "too_close_to_tell": 6}, "mean_difference": 0.0, "mean_absolute_difference_as_percent_of_the_mean_size": null, "mean_absolute_difference_in_changes_between_members_as_percent_of_their_mean_size": null}, "optB88-vdW against rev-vdW-DF2": {"on_each_member's_sign": {"agree": 0, "disagree": 0, "too_close_to_tell": 4}, "on_each_pair's_order": {"agree": 0, "disagree": 0, "too_close_to_tell": 6}, "mean_difference": 0.0, "mean_absolute_difference_as_percent_of_the_mean_size": null, "mean_absolute_difference_in_changes_between_members_as_percent_of_their_mean_size": null}, "RPBE against rev-vdW-DF2": {"on_each_member's_sign": {"agree": 0, "disagree": 0, "too_close_to_tell": 4}, "on_each_pair's_order": {"agree": 0, "disagree": 0, "too_close_to_tell": 6}, "mean_difference": 0.0, "mean_absolute_difference_as_percent_of_the_mean_size": null, "mean_absolute_difference_in_changes_between_members_as_percent_of_their_mean_size": null}}}]}